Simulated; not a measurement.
{"series": "Adsorption of the compounds MF6 on GaN(0001), with OH on three in four of the top Ga atoms and H₂O on the rest", "what_changes": "the central atom M", "about": "These values are gathered from the members' own records, and the series may have further members that aren't given here. A pair of members is compared in the methods that have both. The methods disagree on it if two put it in opposite orders, each by more than any stated margin, and it's otherwise too close to tell if one is within that margin. Signs are counted likewise. A percentage is null where the mean size is within the margin. Agreement between methods doesn't show that they're right.", "quantities": [{"quantity": "adsorption energy, in eV", "methods_and_checks": ["Plane-wave PAW DFT, with one adsorbate in a periodic slab's cell. A learned potential proposed the poses, r²SCAN+rVV10 relaxed the best, and the other functionals took its lowest structure, which they relaxed again on metals and left as it was elsewhere, so another form may be lower in them. Each value is for the lowest structure found in which the adsorbate stays whole, counted from the clean slab and the free adsorbate, and is negative for binding. A member that reacted in every start, or in effect in its lowest structure, is missing. Reactions weren't searched for and no barrier was calculated, so a member with no remark on a lower product may be only metastable too. Members can also differ in their cell, as each one's coverage shows, and unlike surfaces in their slab's thickness and in how fully they're ended."], "members": [{"member": "SF6", "note": "1.0 per nm²; no bond to the surface; counted from a metastable form of the clean slab; its class is unchecked against measurements", "r²SCAN+rVV10": -0.24, "rev-vdW-DF2": -0.16, "RPBE-D3": -0.17, "HSE06-D3": -0.19, "ωB97M-V": -0.22}, {"member": "MoF6", "note": "1.0 per nm²; Mo bonded to the surface's O at 1.80 Å, hydrogen-bonded, with 3 O–H bonds of the slab opened; counted from a metastable form of the clean slab; the search also met a lower product of a reaction, at -2.23 eV in r²SCAN+rVV10; its class is unchecked against measurements", "r²SCAN+rVV10": -1.72, "rev-vdW-DF2": -1.33, "RPBE-D3": -0.83, "HSE06-D3": -1.67, "ωB97M-V": -1.59}, {"member": "WF6", "note": "1.0 per nm²; W bonded to the surface's O at 1.81 Å, hydrogen-bonded, with 1 O–H bond of the slab opened; counted from a metastable form of the clean slab; its class is unchecked against measurements", "r²SCAN+rVV10": -1.72, "rev-vdW-DF2": -1.33, "RPBE-D3": -0.88, "HSE06-D3": -1.71, "ωB97M-V": -1.61}], "agreement": {"margin": 0.05, "all methods": {"on_each_member's_sign": {"agree": 3, "disagree": 0}, "on_each_pair's_order": {"agree": 2, "disagree": 0, "too_close_to_tell": 1}}, "rev-vdW-DF2 against r²SCAN+rVV10": {"on_each_member's_sign": {"agree": 3, "disagree": 0}, "on_each_pair's_order": {"agree": 2, "disagree": 0, "too_close_to_tell": 1}, "mean_difference": 0.287, "mean_absolute_difference_as_percent_of_the_mean_size": 23.4, "mean_absolute_difference_in_changes_between_members_as_percent_of_their_mean_size": 20.9}, "RPBE-D3 against r²SCAN+rVV10": {"on_each_member's_sign": {"agree": 3, "disagree": 0}, "on_each_pair's_order": {"agree": 2, "disagree": 0, "too_close_to_tell": 1}, "mean_difference": 0.6, "mean_absolute_difference_as_percent_of_the_mean_size": 48.9, "mean_absolute_difference_in_changes_between_members_as_percent_of_their_mean_size": 55.4}, "HSE06-D3 against r²SCAN+rVV10": {"on_each_member's_sign": {"agree": 3, "disagree": 0}, "on_each_pair's_order": {"agree": 2, "disagree": 0, "too_close_to_tell": 1}, "mean_difference": 0.0367, "mean_absolute_difference_as_percent_of_the_mean_size": 3.0, "mean_absolute_difference_in_changes_between_members_as_percent_of_their_mean_size": 2.7}, "ωB97M-V against r²SCAN+rVV10": {"on_each_member's_sign": {"agree": 3, "disagree": 0}, "on_each_pair's_order": {"agree": 2, "disagree": 0, "too_close_to_tell": 1}, "mean_difference": 0.0867, "mean_absolute_difference_as_percent_of_the_mean_size": 7.1, "mean_absolute_difference_in_changes_between_members_as_percent_of_their_mean_size": 7.4}}}]}